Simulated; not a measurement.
{"series": "The ideal strength of D0₂₂ crystals in uniaxial strain normal to (1 1 0)", "what_changes": "the crystal", "about": "These values are gathered from the members' own records, and the series may have further members that aren't given here. A pair of members is compared in the methods that have both. The methods disagree on it if two put it in opposite orders, each by more than any stated margin, and it's otherwise too close to tell if one is within that margin. Signs are counted likewise. A percentage is null where the mean size is within the margin. Agreement between methods doesn't show that they're right.", "quantities": [{"quantity": "the peak stress, in GPa", "methods_and_checks": ["The ideal strength is the first peak of the true stress against the engineering strain, along a path that keeps the cell's periodicity and the symmetry that the load leaves. It is an upper bound for a crystal with no defects, and real ones usually fail far below it. Each functional followed its own path in VASP 6.6.1 (a patched build). Values of this sort haven't been checked against measurements."], "members": [{"member": "D0₂₂ NbAl3", "r2SCAN": 28.3, "PBEsol": 27.2, "RPBE": 24.4}, {"member": "D0₂₂ TaAl3", "r2SCAN": 27.6, "PBEsol": 26.0, "RPBE": 23.2}], "agreement": {"margin": 0.2, "all methods": {"on_each_member's_sign": {"agree": 2, "disagree": 0}, "on_each_pair's_order": {"agree": 1, "disagree": 0}}, "PBEsol against r2SCAN": {"on_each_member's_sign": {"agree": 2, "disagree": 0}, "on_each_pair's_order": {"agree": 1, "disagree": 0}, "mean_difference": -1.35, "mean_absolute_difference_as_percent_of_the_mean_size": 4.8, "mean_absolute_difference_in_changes_between_members_as_percent_of_their_mean_size": 71.4}, "RPBE against r2SCAN": {"on_each_member's_sign": {"agree": 2, "disagree": 0}, "on_each_pair's_order": {"agree": 1, "disagree": 0}, "mean_difference": -4.15, "mean_absolute_difference_as_percent_of_the_mean_size": 14.8, "mean_absolute_difference_in_changes_between_members_as_percent_of_their_mean_size": 71.4}}}, {"quantity": "the strain at the peak, in per cent", "methods_and_checks": ["The ideal strength is the first peak of the true stress against the engineering strain, along a path that keeps the cell's periodicity and the symmetry that the load leaves. It is an upper bound for a crystal with no defects, and real ones usually fail far below it. Each functional followed its own path in VASP 6.6.1 (a patched build). Values of this sort haven't been checked against measurements."], "members": [{"member": "D0₂₂ NbAl3", "r2SCAN": 21.0, "PBEsol": 21.0, "RPBE": 21.0}, {"member": "D0₂₂ TaAl3", "r2SCAN": 21.0, "PBEsol": 21.0, "RPBE": 21.0}], "agreement": {"margin": 2.0, "all methods": {"on_each_member's_sign": {"agree": 2, "disagree": 0}, "on_each_pair's_order": {"agree": 0, "disagree": 0, "too_close_to_tell": 1}}, "PBEsol against r2SCAN": {"on_each_member's_sign": {"agree": 2, "disagree": 0}, "on_each_pair's_order": {"agree": 0, "disagree": 0, "too_close_to_tell": 1}, "mean_difference": 0.0, "mean_absolute_difference_as_percent_of_the_mean_size": 0.0, "mean_absolute_difference_in_changes_between_members_as_percent_of_their_mean_size": null}, "RPBE against r2SCAN": {"on_each_member's_sign": {"agree": 2, "disagree": 0}, "on_each_pair's_order": {"agree": 0, "disagree": 0, "too_close_to_tell": 1}, "mean_difference": 0.0, "mean_absolute_difference_as_percent_of_the_mean_size": 0.0, "mean_absolute_difference_in_changes_between_members_as_percent_of_their_mean_size": null}}}]}